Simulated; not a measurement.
{"property": "how strain changes a point defect's energies", "host": "bixbyite In2O3", "formula": "In2O3", "defect": "Pb on a site of In", "symbol": "Pb_In", "method": "Plane-wave PAW DFT, in a supercell of 160 sites with one k-point away from Γ, Gaussian smearing of 0.01 eV and no symmetry, at 0 K and without vibrations, dispersion or spin–orbit coupling. Each charge starts from its own lowest site, structure and spin, which a search of many sites, rebonded shapes and random moves had found in r²SCAN and HSE06, without strain. HSE06 relaxed the atoms to 0.005 eV/Å without strain, and to 0.01 at each strain of the series. DD-r²SCAN and r²SCAN each moved the atoms again, without strain. Each method has its own lattice and elastic constants, and its cutoff's middle is 510 eV in HSE06, 570 eV in DD-r²SCAN and 570 eV in r²SCAN. DD-r²SCAN is a dielectric-dependent global hybrid on r²SCAN, whose 23.2% of exact exchange is the inverse of r²SCAN's optical permittivity. Each relaxed cell was searched for lower electronic states. A strained one starts from the unstrained structure and magnetic order, so another form may come lower under strain. Dipoles come from the stress less the perfect supercell's, averaged over the defect's own symmetry. Charged formation energies have Kumagai and Oba's correction, with r²SCAN's static permittivity and its slope in the strain. Their dipoles take the band edge's own slope, in place of the program's estimated offset.", "known_error": "Against measurements, and as a share of their mean size, HSE06 missed the volumes of 12 dopants in Si, Ge, GaAs and diamond by 20% on average, the pressure shifts of 16 levels in Si, Ge, GaAs and InP by 19%, and the traceless dipoles of 6 defects in Si and diamond by 26%, with every clear sign right. Most of those levels' shifts are largely the band's own. No other host was checked, and so no oxide or nitride.", "definitions": "Strain and stress are positive in tension. The conventional cell's a lies along x and its b in the plane of x and y, and tensors are listed as xx, yy, zz, yz, xz and xy. The elastic dipole is minus the formation energy's slope in the strain, with the atoms' chemical potentials fixed. The relaxation volume is that energy's slope in the pressure, where 1 Å³ is 6.24 meV/GPa. It's the crystal's change of volume at a fixed number of sites. An atom's listed neighbours are only its nearest, and may leave out bonds that are over about a tenth longer. A charged defect's values depend on where its electrons go, and have the Fermi level tied to the valence band's top unless they name the conduction band. Where a strain splits either edge, dipoles and slopes take its mean, while the series takes the highest valence state and the lowest conduction one. Under biaxial strain the crystal is a film on the named plane with a free face, and under uniaxial stress a bar along the named direction with free sides, both by linear elasticity. Slopes are for the printed orientation under each equivalent plane or direction. The series takes at each sign the one that lowers the energy most, as if the defect could turn. The values hold only for the printed form and its copies under the host's symmetry. Any form on an unlike site or along an unlike bond wasn't strained, though it can lie close in energy and have slopes of the other sign.", "notes": [], "host_crystal": {"space_group": "Ia-3", "a_b_c_Å": {"HSE06": [10.139, 10.139, 10.139], "DD-r²SCAN": [10.079, 10.079, 10.079], "r²SCAN": [10.157, 10.157, 10.157]}, "volume_per_atom_Å3": {"HSE06": 13.03, "DD-r²SCAN": 12.8, "r²SCAN": 13.1}, "bulk_modulus_GPa": {"HSE06": 171, "DD-r²SCAN": 186, "r²SCAN": 169}, "elastic_constants_in_HSE06_GPa": {"C11": 260, "C12": 127, "C44": 67}, "band_gap_eV": {"HSE06": 2.64, "DD-r²SCAN": 3.67, "r²SCAN": 1.67}, "gap_under_pressure_meV_per_GPa": {"HSE06": 37.1, "DD-r²SCAN": 35.6, "r²SCAN": 33.7}, "dipole_to_add_per_unit_charge_for_the_conduction_band_in_HSE06_eV": [6.3, 6.3, 6.3, 0.0, 0.0, 0.0]}, "states": [{"charge": 1, "net_spin_μB": 0, "structure_in_HSE06": {"point_group_within_0.1_Å": "2", "in_words": "One Pb has 6 O at 2.12 to 2.20 Å, and lies on a site of In, which in the perfect crystal has 6 neighbours at a mean 2.19 Å.", "nearest_atoms_Å": ["Pb 0.00 0.00 0.00", "O -0.96 -1.54 -1.11", "O 0.96 -1.54 1.11", "O -1.33 0.75 1.56", "O 1.33 0.75 -1.56", "O -1.42 1.21 -1.18", "O 1.42 1.21 1.18"]}, "Bader_charges_and_volumes_in_HSE06": "Pb +2.18 e and 14.1 Å³; the perfect host's In +1.97 e and 12.1 Å³; the perfect host's O -1.32 e and 13.6 Å³", "elastic_dipole_eV": {"HSE06": [2.9, 2.8, 3.0, 0.0, -0.4, 0.0], "DD-r²SCAN": [3.0, 2.9, 3.1, 0.0, -0.3, 0.0], "r²SCAN": [3.7, 3.6, 3.7, 0.0, -0.3, 0.0]}, "relaxation_volume_Å3": {"HSE06": 2.7, "DD-r²SCAN": 2.6, "r²SCAN": 3.5}, "relaxation_volume_with_the_Fermi_level_at_the_conduction_band_Å3": {"HSE06": 8.7, "DD-r²SCAN": 8.3, "r²SCAN": 8.9}, "slopes_of_the_formation_energy": {"meV_per_%_of_biaxial_strain": {"(0 0 1), (1 0 0)": {"HSE06": -29, "DD-r²SCAN": -29, "r²SCAN": -36}, "(0 1 0)": {"HSE06": -31, "DD-r²SCAN": -31, "r²SCAN": -37}}, "meV_per_%_of_strain_under_uniaxial_stress": {"[1 1 0], [1 -1 0], [0 1 -1], [0 1 1]": {"HSE06": -10, "DD-r²SCAN": -10, "r²SCAN": -12}, "[1 0 -1]": {"HSE06": -16, "DD-r²SCAN": -15, "r²SCAN": -17}, "[1 0 1]": {"HSE06": -5, "DD-r²SCAN": -6, "r²SCAN": -9}}}}], "agreement_of_the_methods": "Each of the defect's volumes and slopes has 3 methods. Of the 7 that aren't close to zero, they agree on every sign, and their range is a median 20% of the largest size.", "series_in_HSE06": {"hydrostatic_pressure": {"volume_change_%": [-1.5, 0.0, 1.5], "pressure_GPa": [2.66, 0.0, -2.47], "band_gap_eV": [2.734, 2.637, 2.543], "charge_+1": {"change_in_formation_energy_meV": [45, 0, -43], "the_same_at_the_conduction_band_meV": [142, 0, -137], "mean_distance_from_Pb_to_its_6_nearest_O_Å": [2.162, 2.171, 2.18]}}, "biaxial_strain_on_(0 0 1)_unless_another_is_named": {"strain_%": [-2.0, -1.0, 0.0, 1.0, 2.0], "stress_GPa": [-5.54, -2.7, 0.0, 2.56, 4.99], "volume_change_per_unit_strain": 1.02, "band_gap_eV": [2.72, 2.685, 2.637, 2.558, 2.467], "rise_of_the_valence_top_beyond_its_mean_slope_meV": [38, 15, 0, 13, 33], "charge_+1": {"plane": ["(0 0 1)", "(0 0 1)", null, "(0 1 0)", "(0 1 0)"], "change_in_formation_energy_meV": [95, 44, 0, -19, -30], "the_same_at_the_conduction_band_meV": [178, 92, 0, -98, -201], "mean_distance_from_Pb_to_its_6_nearest_O_Å": [2.158, 2.164, 2.171, 2.177, 2.183]}}, "uniaxial_stress_along_[1 1 0]_unless_another_is_named": {"strain_%": [-1.0, 0.0, 1.0], "stress_GPa": [-1.81, 0.0, 1.74], "volume_change_per_unit_strain": 0.35, "band_gap_eV": [2.654, 2.637, 2.612], "rise_of_the_valence_top_beyond_its_mean_slope_meV": [5, 0, 3], "charge_+1": {"direction": ["[1 0 1]", null, "[1 0 -1]"], "change_in_formation_energy_meV": [10, 0, -13], "the_same_at_the_conduction_band_meV": [27, 0, -39], "mean_distance_from_Pb_to_its_6_nearest_O_Å": [2.168, 2.171, 2.172]}}}, "run_times": ["HSE06 relaxation and search for lower states of the perfect supercell, in the DFT code (160 atoms): 33 s on one H200.", "HSE06 relaxation and search for lower states, in the DFT code (160 atoms): 50 s on one H100.", "HSE06 relaxations and searches for lower states under strain of the perfect supercell, in the DFT code (160 atoms): 53 s on one H100.", "HSE06 relaxations and searches for lower states under strain of the perfect supercell, in the DFT code, 4 runs (160 atoms): 63 to 116 s each on one H200.", "HSE06 relaxations and searches for lower states under strain, in the DFT code (160 atoms): 216 s on one H100.", "DD-r²SCAN relaxation and search for lower states of the perfect supercell, in the DFT code (160 atoms): 50 s on one H100.", "DD-r²SCAN relaxation and search for lower states, in the DFT code (160 atoms): 66 s on one H100.", "r²SCAN relaxation and search for lower states of the perfect supercell, in the DFT code (160 atoms): 91 s on 16 vCPUs (AMD EPYC).", "r²SCAN relaxation and search for lower states, in the DFT code (160 atoms): 208 s on 16 vCPUs (AMD EPYC)."]}